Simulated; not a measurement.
{"material": "F-43m AlSb(100) on P-4m2 AlInAs₂(100) [zincblende (110)]", "family": "junctions of semiconductors and insulators", "design": {"substrate": "AlInAs2", "film": "AlSb", "fit": 1}, "method": "One abrupt interface between two stoichiometric slabs in vacuum, at 0 K, with the film strained to the substrate. Indices are on the axes of each space group's standard setting. Each crystal was relaxed beforehand in r²SCAN+rVV10 in VASP. The learned potential PET-MAD ranked its faces and endings, and with D3 chose the arrangement, and but for magnetic metals and some other magnets set the film's thinning and inner displacements and each slab's far face, which DFT holds as they are. r²SCAN+rVV10 in our DFT code (PAW, 480 eV, dipole correction) relaxed up to 6 Å on each side of the interface, and the same atoms of each slab alone, for up to three pairs of endings. The values are those of the pair with the highest work of separation less the cost of its two cuts, which is the potential's less what the bare slabs gain in DFT. Band edges are those of the unstrained bulk crystals in HSE06, plus any spin–orbit shift from r²SCAN in VASP, lined up by the atoms' potentials in each slab's middle, and followed to the interface along any field there.", "check_against_measurements": {"summary": "The valence offsets were compared with published measurements on 103 pairs, whatever face was measured, and the conduction offsets on 40, many of them derived from measured gaps. They were 0.91 and 0.93 eV off (root mean square). Half of the valence offsets were within 0.38 eV, but 19 missed by over 1 eV, and the worst by 3.9 eV. Sorted afterwards, those with a face that is said to be made neutral by a partly filled plane, or with a warning of a field, did no better than predicting no change, and those with a gap of over 6 eV were about 1.2 eV off. The work and the dipole are unchecked. About a fifth of the library was added after this comparison: most of its magnets, ordered alloys and semimetals, every crystal of over 24 atoms, and those with Pr, Nd or a noble gas.", "properties": {"valence offset": {"bar": "missed, with a mean error in a change of 0.92 eV, against a bar of 0.35 and 1.76 for predicting no change", "least_change_taken_as_resolved": "0.95 eV"}, "conduction offset": {"bar": "missed, with a mean error in a change of 0.70 eV, against a bar of 0.35 and 1.42 for predicting no change", "least_change_taken_as_resolved": "0.95 eV"}}}, "known_limit": "Our DFT code often warns that a k-mesh, which is shifted off Γ, lacks the crystal's symmetry. For 107 bulk crystals with that warning, the HSE06 gaps were within 0.1 eV of VASP's. Its effect on the slabs is untested.", "warnings": ["Under this face, AlInAs₂'s ordered cell has planes with unlike shares of In and Al, where a random alloy's are alike. So its bare levels and the values belong to this ordering and ending, and needn't be the alloy's.", "AlInAs₂ is a small ordered cell, which stands for a crystal whose mixed atoms are usually disordered. Its gap and band edges may differ from a random one's by a few tenths of an eV.", "Nothing tests how far the two crystals would react in time, or whether this interface could be grown. Other faces, endings or oxygen contents can give very different values."], "caution": "Some of these results are doubtful; see the notes after them.", "substrate": {"formula": "AlInAs2", "space_group": "P-4m2", "lattice_lengths_A": [4.14, 4.14, 5.898], "face": "(100)", "cells_in_the_ending": 1, "outer_planes_before_relaxing": "AlAs, InAs at 2.1 Å", "on_the_relaxed_bare_face": "each element's outermost atom lies at a depth of 0.0 Å for As, 0.8 Å for Al and 2.2 Å for In", "hse06_gap_eV": 1.4, "r2scan_rvv10_gap_without_spin_orbit_coupling_eV": 1.22, "spin_orbit_coupling_included": true, "bare_ionisation_energy_eV": 5.45, "bare_electron_affinity_eV": 4.05}, "film": {"formula": "AlSb", "space_group": "F-43m", "lattice_lengths_A": [6.165, 6.165, 6.165], "face": "(100)", "cells_in_the_ending": 2, "outer_planes_before_relaxing": "Sb, Al₂ at 1.5 Å", "on_the_relaxed_bare_face": "each element's outermost atom lies at a depth of 0.0 Å for Sb and 2.0 Å for Al", "note": "The lattice lengths are the unstrained crystal's, and the bare levels the strained film's.", "hse06_gap_eV": 1.55, "r2scan_rvv10_gap_without_spin_orbit_coupling_eV": 1.45, "spin_orbit_coupling_included": true, "bare_ionisation_energy_eV": 5.64, "bare_electron_affinity_eV": 4.09}, "fit": "4 cells of AlSb(100) on 3 of AlInAs₂(100), with [010] along [001], in 73.3 Å² and 136 atoms; the film is strained by +0.7% and −4.3% in the plane and +1.9% along its normal", "values": {"valence_offset_eV": 0.6, "conduction_offset_eV": 0.75, "work_of_separation_J_per_m2": 1.31, "shortest_distance_across_A": 2.39, "interface_dipole_eV": 0.79, "alignment": "staggered (type II), with the lower conduction edge in AlInAs₂ and the higher valence edge in AlSb"}, "standard_errors": {"work_of_separation_J_per_m2": 0.01, "valence_offset_eV": 0.21, "conduction_offset_eV": 0.21, "interface_dipole_eV": 0.15, "shortest_distance_across_A": 0.06}, "definitions": {"valence_offset_eV": "The film's valence edge less the substrate's.", "conduction_offset_eV": "The film's conduction edge less the substrate's.", "work_of_separation_J_per_m2": "The energy to part the interface into two relaxed slabs, with the film still strained.", "shortest_distance_across_A": "The shortest distance between an atom of the substrate and one of the film.", "interface_dipole_eV": "How far joining raises the film's levels against the substrate's, from where a common vacuum level puts them.", "standard_errors": "Rough allowances for tied endings, a field in a slab, charge in r²SCAN's bands or a semimetal's gap on the k-mesh. They aren't statistical, and leave out the method's own error."}, "search": ["the learned potential PET-MAD, with D3's dispersion, relaxed 32 placings of 4 pairs of endings, and has a work of separation of 1.19 J/m² for this one", "AlInAs₂ ends, before relaxing and in one cell of its face, in AlAs, InAs at 2.1 Å", "AlSb(100) is made neutral by a partly filled outer plane, and ends, before relaxing and in 2 cells of its face, in Sb, Al₂ at 1.5 Å", "AlInAs₂'s indices are on its ordered cell's axes, and its (100) is the (110) face of its parent zincblende"], "other_endings": ["in the same DFT with AlInAs₂ ending in InAs, AlAs at 2.1 Å, which ranks 0.03 J/m² behind: valence offset +0.19 eV, conduction offset +0.34 eV, dipole +0.49 eV and work of separation 1.28 J/m², with a bare ionisation energy of 5.33 eV for AlInAs₂ and Al–As nearest across (its joined cell's furthest atom, of Sb, moved 0.97 Å; less sure, for states deep in a bare slab's gap)", "in the same DFT with AlSb ending in Al, Sb₂ at 1.5 Å, which ranks 0.17 J/m² behind: valence offset +0.04 eV, conduction offset +0.19 eV, dipole −0.27 eV and work of separation 0.81 J/m², with a bare ionisation energy of 5.15 eV for AlSb and Al–As nearest across (its joined cell's furthest atom, of Al, moved 0.79 Å; less sure, for states deep in a bare slab's gap and a rearranged bare slab)", "another pair of endings ties with the first, in this ranking or in the potential's alone, so its values could have come first"], "bonding": "shortest distance across 2.39 Å (Al–As, the film's atom first); contacts within 1.17 times their covalent radii and 0.7 Å of both atoms' shortest: Al–As 4.1 per nm² at 2.39–2.50 Å, Al–Al 1.4 per nm² at 2.56 Å, Sb–Al 2.7 per nm² at 2.64–2.75 Å, Sb–As 1.4 per nm² at 2.64 Å, Sb–In 1.4 per nm² at 3.03 Å", "structure": {"cell_A": [[0.0, 5.898, 0.0], [-12.419, 0.0, 0.0], [0.0, 0.0, 64.0]], "symbols": "In As Al As In As Al As In As Al As In As Al As In As Al As In As Al As In As Al As In As Al As In As Al As In As Al As In As Al As In As Al As In As Al As In As Al As In As Al As In As Al As In As Al As In As Al As Sb Al Al Sb Sb Al Al Sb Sb Al Al Sb Sb Al Al Sb Sb Al Al Sb Sb Al Al Sb Sb Al Al Sb Sb Al Al Sb Sb Al Al Sb Sb Al Al Sb Sb Al Al Sb Sb Al Al Sb Sb Al Al Sb Sb Al Al Sb Sb Al Al Sb Sb Al Al Sb", "substrate_atoms": 72, "positions_from_the_learned_potential_A": [[-8.28, 5.46, 7.96], [-6.21, 4.08, 7.31], [-6.21, 2.95, 9.49], [-8.28, 1.6, 9.55], [-8.28, 5.88, 11.65], [-6.21, 4.27, 11.61], [-6.21, 2.95, 13.69], [-8.28, 1.6, 13.69], [-8.28, 0.0, 15.76], [-6.21, 4.3, 15.76], [-6.21, 2.95, 17.83], [-8.28, 1.6, 17.83], [-8.28, 0.0, 19.9], [-6.21, 4.3, 19.9], [-6.21, 2.95, 21.97], [-8.28, 1.6, 21.97], [-8.28, 0.0, 24.04], [-6.21, 4.3, 24.04], [-6.23, 2.82, 25.97], [-8.32, 1.58, 26.12], [-8.24, 0.07, 28.25], [-6.24, 4.26, 27.88], [-6.56, 3.49, 30.1], [-8.15, 1.7, 30.41], [-4.14, 5.46, 7.96], [-2.07, 4.08, 7.31], [-2.07, 2.95, 9.49], [-4.14, 1.6, 9.55], [-4.14, 5.88, 11.65], [-2.07, 4.27, 11.61], [-2.07, 2.95, 13.69], [-4.14, 1.6, 13.69], [-4.14, 0.0, 15.76], [-2.07, 4.3, 15.76], [-2.07, 2.95, 17.83], [-4.14, 1.6, 17.83], [-4.14, 0.0, 19.9], [-2.07, 4.3, 19.9], [-2.07, 2.95, 21.97], [-4.14, 1.6, 21.97], [-4.14, 0.0, 24.04], [-2.07, 4.3, 24.04], [-2.12, 2.97, 26.13], [-4.14, 1.54, 26.27], [-4.23, 5.82, 28.44], [-2.03, 4.38, 28.16], [-1.44, 3.42, 30.34], [-3.19, 2.3, 31.52], [-0.0, 5.46, 7.96], [-10.35, 4.08, 7.31], [-10.35, 2.95, 9.49], [-12.42, 1.6, 9.55], [-12.42, 5.88, 11.65], [-10.35, 4.27, 11.61], [-10.35, 2.95, 13.69], [0.0, 1.6, 13.69], [0.0, 0.0, 15.76], [-10.35, 4.3, 15.76], [-10.35, 2.95, 17.83], [0.0, 1.6, 17.83], [0.0, 0.0, 19.9], [-10.35, 4.3, 19.9], [-10.35, 2.95, 21.97], [0.0, 1.6, 21.97], [0.0, 0.0, 24.04], [-10.35, 4.3, 24.04], [-10.33, 3.01, 26.13], [-12.42, 1.71, 26.03], [-12.36, 0.05, 27.99], [-10.31, 4.32, 28.24], [-10.18, 3.05, 30.41], [-12.14, 1.63, 30.05], [-2.94, 2.65, 56.69], [-4.01, 1.54, 54.67], [-1.8, 3.68, 54.67], [-2.9, 5.56, 53.18], [-12.22, 2.61, 53.27], [-4.49, 4.09, 51.65], [-1.32, 1.14, 51.64], [-2.91, 2.61, 50.08], [-12.22, 5.56, 50.08], [-4.46, 1.14, 48.51], [-1.35, 4.09, 48.51], [-2.91, 5.56, 46.93], [-12.22, 2.61, 46.93], [-4.46, 4.09, 45.36], [-1.35, 1.14, 45.36], [-2.91, 2.61, 43.79], [-12.22, 5.56, 43.79], [-4.46, 1.14, 42.22], [-1.35, 4.09, 42.22], [-2.91, 5.56, 40.65], [-12.22, 2.61, 40.65], [-4.46, 4.09, 39.08], [-1.35, 1.14, 39.08], [-2.91, 2.61, 37.51], [-12.22, 5.56, 37.51], [-4.56, 1.21, 35.97], [-1.28, 4.04, 36.0], [-2.93, 5.54, 34.67], [-12.18, 2.68, 34.31], [-4.14, 3.95, 32.96], [-1.67, 1.27, 33.08], [-0.26, 5.5, 31.67], [-9.15, 2.65, 56.69], [-10.22, 1.54, 54.67], [-8.01, 3.68, 54.67], [-9.11, 5.56, 53.18], [-6.01, 2.61, 53.27], [-10.7, 4.09, 51.65], [-7.53, 1.14, 51.64], [-9.12, 2.61, 50.08], [-6.01, 5.56, 50.08], [-10.67, 1.14, 48.51], [-7.56, 4.09, 48.51], [-9.12, 5.56, 46.93], [-6.01, 2.61, 46.93], [-10.67, 4.09, 45.36], [-7.56, 1.14, 45.36], [-9.12, 2.61, 43.79], [-6.01, 5.56, 43.79], [-10.67, 1.14, 42.22], [-7.56, 4.09, 42.22], [-9.12, 5.56, 40.65], [-6.01, 2.61, 40.65], [-10.67, 4.09, 39.08], [-7.56, 1.14, 39.08], [-9.12, 2.61, 37.51], [-6.01, 5.56, 37.51], [-10.66, 1.15, 35.88], [-7.58, 4.1, 35.9], [-9.04, 5.61, 34.25], [-6.05, 2.64, 34.28], [-10.61, 4.17, 32.67], [-7.29, 0.94, 32.6], [-5.35, 5.52, 31.26]], "relaxed_positions_A": [[-8.28, 5.46, 7.96], [-6.21, 4.08, 7.31], [-6.21, 2.95, 9.49], [-8.28, 1.6, 9.55], [-8.28, 5.88, 11.65], [-6.21, 4.27, 11.61], [-6.21, 2.95, 13.69], [-8.28, 1.6, 13.69], [-8.28, 0.0, 15.76], [-6.21, 4.3, 15.76], [-6.21, 2.95, 17.83], [-8.28, 1.6, 17.83], [-8.28, 0.0, 19.9], [-6.21, 4.3, 19.9], [-6.21, 2.95, 21.97], [-8.28, 1.6, 21.97], [-8.28, 0.0, 24.04], [-6.21, 4.3, 24.04], [-6.21, 2.82, 25.98], [-8.31, 1.58, 26.12], [-8.25, 0.05, 28.25], [-6.23, 4.27, 27.88], [-6.55, 3.45, 30.08], [-8.14, 1.67, 30.39], [-4.14, 5.46, 7.96], [-2.07, 4.08, 7.31], [-2.07, 2.95, 9.49], [-4.14, 1.6, 9.55], [-4.14, 5.88, 11.65], [-2.07, 4.27, 11.61], [-2.07, 2.95, 13.69], [-4.14, 1.6, 13.69], [-4.14, 0.0, 15.76], [-2.07, 4.3, 15.76], [-2.07, 2.95, 17.83], [-4.14, 1.6, 17.83], [-4.14, 0.0, 19.9], [-2.07, 4.3, 19.9], [-2.07, 2.95, 21.97], [-4.14, 1.6, 21.97], [-4.14, 0.0, 24.04], [-2.07, 4.3, 24.04], [-2.13, 2.98, 26.14], [-4.14, 1.52, 26.27], [-4.23, 5.83, 28.5], [-2.04, 4.39, 28.17], [-1.44, 3.41, 30.34], [-3.21, 2.29, 31.52], [-0.0, 5.46, 7.96], [-10.35, 4.08, 7.31], [-10.35, 2.95, 9.49], [-12.42, 1.6, 9.55], [-12.42, 5.88, 11.65], [-10.35, 4.27, 11.61], [-10.35, 2.95, 13.69], [0.0, 1.6, 13.69], [0.0, 0.0, 15.76], [-10.35, 4.3, 15.76], [-10.35, 2.95, 17.83], [0.0, 1.6, 17.83], [0.0, 0.0, 19.9], [-10.35, 4.3, 19.9], [-10.35, 2.95, 21.97], [0.0, 1.6, 21.97], [0.0, 0.0, 24.04], [-10.35, 4.3, 24.04], [-10.32, 3.01, 26.14], [-12.42, 1.71, 26.02], [-12.36, 0.05, 27.99], [-10.31, 4.32, 28.24], [-10.16, 3.04, 30.42], [-12.13, 1.62, 30.05], [-2.94, 2.66, 56.71], [-4.02, 1.56, 54.68], [-1.8, 3.7, 54.68], [-2.9, 5.58, 53.19], [-12.22, 2.63, 53.28], [-4.49, 4.1, 51.66], [-1.32, 1.16, 51.65], [-2.91, 2.63, 50.09], [-12.22, 5.58, 50.09], [-4.46, 1.16, 48.52], [-1.35, 4.1, 48.52], [-2.91, 5.58, 46.95], [-12.22, 2.63, 46.95], [-4.46, 4.1, 45.37], [-1.35, 1.16, 45.37], [-2.91, 2.63, 43.8], [-12.22, 5.58, 43.8], [-4.46, 1.16, 42.23], [-1.35, 4.1, 42.23], [-2.91, 5.58, 40.66], [-12.22, 2.63, 40.66], [-4.46, 4.1, 39.09], [-1.35, 1.16, 39.09], [-2.91, 2.63, 37.52], [-12.22, 5.58, 37.52], [-4.55, 1.21, 35.99], [-1.27, 4.05, 36.01], [-2.93, 5.55, 34.67], [-12.19, 2.67, 34.31], [-4.12, 3.95, 32.97], [-1.67, 1.27, 33.07], [-0.25, 5.5, 31.67], [-9.15, 2.66, 56.71], [-10.22, 1.56, 54.68], [-8.01, 3.7, 54.68], [-9.11, 5.58, 53.19], [-6.01, 2.63, 53.28], [-10.7, 4.1, 51.66], [-7.53, 1.16, 51.65], [-9.12, 2.63, 50.09], [-6.01, 5.58, 50.09], [-10.67, 1.16, 48.52], [-7.56, 4.1, 48.52], [-9.12, 5.58, 46.95], [-6.01, 2.63, 46.95], [-10.67, 4.1, 45.37], [-7.56, 1.16, 45.37], [-9.12, 2.63, 43.8], [-6.01, 5.58, 43.8], [-10.67, 1.16, 42.23], [-7.56, 4.1, 42.23], [-9.12, 5.58, 40.66], [-6.01, 2.63, 40.66], [-10.67, 4.1, 39.09], [-7.56, 1.16, 39.09], [-9.12, 2.63, 37.52], [-6.01, 5.58, 37.52], [-10.66, 1.16, 35.89], [-7.58, 4.11, 35.92], [-9.04, 5.62, 34.26], [-6.05, 2.66, 34.29], [-10.6, 4.16, 32.68], [-7.3, 0.96, 32.63], [-5.39, 5.5, 31.28]], "largest_force_eV_per_A": 0.027}, "notes_on_the_results": {"warnings": ["Alone, the slab of AlSb has states deep in its gap, as a face that isn't fully reconstructed does. Its bare levels, the dipole and the work may therefore be far from a real surface's, and so may the line-up where the crystals hardly bond.", "The joined cell has rearranged, moving an atom of As in AlInAs₂ by 1.7 Å, and another search could end elsewhere.", "The crystals have begun to react or mix, and the values include that. These atoms have lost at least half of their shortest bonds to their own crystal, and are bonded to the other: 1 As of AlInAs₂ (from Al to Al)."]}, "run_times": ["structure search with the learned potential PET-MAD and D3 (136 atoms): 372 s on 16 vCPUs (AMD EPYC).", "r²SCAN+rVV10 potentials and edges of a bulk crystal in our DFT code, 2 runs (2 to 4 atoms): 4 to 8 s each on 16 vCPUs (AMD EPYC).", "HSE06 band edges of a bulk crystal in our DFT code, 2 runs (2 to 4 atoms): 7 to 15 s each on 16 vCPUs (AMD EPYC).", "r²SCAN+rVV10 relaxation of a slab in our DFT code, 7 runs (64 to 136 atoms): 60 to 600 s each on 16 vCPUs (AMD EPYC, Intel Xeon).", "r²SCAN+rVV10 single point of a slab in our DFT code, 7 runs (64 to 136 atoms): 36 to 211 s each on 16 vCPUs (AMD EPYC, Intel Xeon)."]}